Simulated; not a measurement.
{"series": "Adsorption of the compounds MCl4 on bare AlN(10-10), beyond DFT", "what_changes": "the central atom M", "about": "These values are gathered from the members' own records, and the series may have further members that aren't given here. A pair of members is compared in the methods that have both. The methods disagree on it if two put it in opposite orders, each by more than any stated margin, and it's otherwise too close to tell if one is within that margin. Signs are counted likewise. A percentage is null where the mean size is within the margin. Agreement between methods doesn't show that they're right.", "quantities": [{"quantity": "adsorption energy, in eV", "methods_and_checks": ["Plane-wave PAW DFT, with one adsorbate in a periodic slab's cell. A learned potential proposed the poses, r²SCAN+rVV10 relaxed the best, and the other functionals took its lowest structure, which they relaxed again on metals and left as it was elsewhere, so another form may be lower in them. Each value is for the lowest structure found in which the adsorbate stays whole, counted from the clean slab and the free adsorbate, and is negative for binding. A member that reacted in every start, or in effect in its lowest structure, is missing. Reactions weren't searched for and no barrier was calculated, so a member with no remark on a lower product may be only metastable too. Members can also differ in their cell, as each one's coverage shows, and unlike surfaces in their slab's thickness and in how fully they're ended. The methods beyond DFT are single points on r²SCAN+rVV10's structures. The RPA takes the whole slab and PBEsol's orbitals, and rSE adds renormalised single excitations. A CCSD(T)-corrected value is RPA+rSE's on the slab, or failing that r²SCAN+rVV10's, plus CCSD(T)'s difference from it on a capped cluster."], "members": [{"member": "SiCl4", "note": "1.1 per nm²; Cl partly bonded to the surface's Al at 2.67 Å; the search also met a lower product of a reaction, at -3.58 eV in r²SCAN+rVV10; in r²SCAN+rVV10 its class is unchecked against measurements; in RPA+rSE its class is unchecked against measurements", "RPA+rSE": -0.68, "RPA": -0.48, "r²SCAN+rVV10": -0.75, "rev-vdW-DF2": -0.64, "RPBE-D3": -0.63, "HSE06-D3": -0.98, "ωB97M-V": -0.84}, {"member": "TiCl4", "note": "1.1 per nm²; Ti bonded to the surface's N at 1.94 Å, with 4 Ti–Cl bonds much stretched; in r²SCAN+rVV10 its class is unchecked against measurements; its own record has a doubt; in RPA+rSE its class is unchecked against measurements", "RPA+rSE": -4.8, "RPA": -4.42, "r²SCAN+rVV10": -4.75, "rev-vdW-DF2": -4.33, "RPBE-D3": -4.48, "HSE06-D3": -5.22, "ωB97M-V": -4.81}, {"member": "HfCl4", "note": "1.1 per nm²; Hf bonded to the surface's N at 2.08 Å; in r²SCAN+rVV10 its class is unchecked against measurements; in RPA+rSE its class is unchecked against measurements", "RPA+rSE": -5.03, "RPA": -4.77, "r²SCAN+rVV10": -5.16, "rev-vdW-DF2": -4.7, "RPBE-D3": -4.64, "HSE06-D3": -5.66, "ωB97M-V": -5.31}], "agreement": {"margin": 0.05, "all methods": {"on_each_member's_sign": {"agree": 3, "disagree": 0}, "on_each_pair's_order": {"agree": 3, "disagree": 0}}, "RPA against RPA+rSE": {"on_each_member's_sign": {"agree": 3, "disagree": 0}, "on_each_pair's_order": {"agree": 3, "disagree": 0}, "mean_difference": 0.28, "mean_absolute_difference_as_percent_of_the_mean_size": 8.0, "mean_absolute_difference_in_changes_between_members_as_percent_of_their_mean_size": 4.1}, "r²SCAN+rVV10 against RPA+rSE": {"on_each_member's_sign": {"agree": 3, "disagree": 0}, "on_each_pair's_order": {"agree": 3, "disagree": 0}, "mean_difference": -0.05, "mean_absolute_difference_as_percent_of_the_mean_size": 2.4, "mean_absolute_difference_in_changes_between_members_as_percent_of_their_mean_size": 4.1}, "rev-vdW-DF2 against RPA+rSE": {"on_each_member's_sign": {"agree": 3, "disagree": 0}, "on_each_pair's_order": {"agree": 3, "disagree": 0}, "mean_difference": 0.28, "mean_absolute_difference_as_percent_of_the_mean_size": 8.0, "mean_absolute_difference_in_changes_between_members_as_percent_of_their_mean_size": 9.9}, "RPBE-D3 against RPA+rSE": {"on_each_member's_sign": {"agree": 3, "disagree": 0}, "on_each_pair's_order": {"agree": 3, "disagree": 0}, "mean_difference": 0.253, "mean_absolute_difference_as_percent_of_the_mean_size": 7.2, "mean_absolute_difference_in_changes_between_members_as_percent_of_their_mean_size": 7.8}, "HSE06-D3 against RPA+rSE": {"on_each_member's_sign": {"agree": 3, "disagree": 0}, "on_each_pair's_order": {"agree": 3, "disagree": 0}, "mean_difference": -0.45, "mean_absolute_difference_as_percent_of_the_mean_size": 12.8, "mean_absolute_difference_in_changes_between_members_as_percent_of_their_mean_size": 7.6}, "ωB97M-V against RPA+rSE": {"on_each_member's_sign": {"agree": 3, "disagree": 0}, "on_each_pair's_order": {"agree": 3, "disagree": 0}, "mean_difference": -0.15, "mean_absolute_difference_as_percent_of_the_mean_size": 4.3, "mean_absolute_difference_in_changes_between_members_as_percent_of_their_mean_size": 6.2}}}]}